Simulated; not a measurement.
{"formula": "KLi6PtO6", "space_group": "R-3m", "property": "magnetocrystalline anisotropy and orbital moments", "method": {"name": "r²SCAN with spin–orbit coupling, by second variation with a local stand-in for r²SCAN's exchange–correlation kernel in the spins' response", "program": "dft", "known_error": "On 20 ferromagnetic metals in our tests, given their measured structures and orders, it had the measured easy direction for 15 and the anisotropy constant within a factor of two for 10, but another order can reverse its sign."}, "notes": ["These values belong to the calculated collinear order, which may well not be the real one, and another order would have others.", "The finest k-mesh has 2,744 points, with 84 empty bands and a smearing of 0.1 eV.", "The remaining notes are on the crystal's structure and ground state.", "Without a U, r²SCAN can turn an insulating oxide or halide with moments into a metal.", "The magnetic orders were compared without spin–orbit coupling, which is strong on Pt, and can change which is lowest.", "r²SCAN can give a metal moments that are too large, or that the real one lacks, and can choose the wrong order."], "caution": "The crystal's structure or ground state is in some doubt; see the notes after the results.", "structure": {"cell": {"a": 8.163, "c": 7.12}, "sites": [["K", "3a", 0, 0, 0], ["Li", "18g", 0.3391, 0, 0.5], ["Pt", "3b", 0, 0, 0.5], ["O", "18h", 0.1187, 0.8813, 0.6567]], "relaxed_in": "r²SCAN", "starting_structure": "a guess, made by putting other elements into another crystal's structure, and relaxing or resizing it with learned potentials"}, "values": {"anisotropy_constant_MJ_per_m3": null}, "ground_state": {"method": "r²SCAN", "program": "dft", "energy_above_hull_meV_per_atom": 0, "magnetic_order": "ferromagnetic"}, "notes_on_the_results": {"notes": ["None of the figures below is given as a value, since it is an oxide or a halide that comes out as a metal, which is often false and then spoils the anisotropy.", "Spin–orbit coupling is added to the collinear state by second variation. In r²SCAN the spin moments within atomic spheres are Pt 0.35, O 0.08 μB. The net spin moment gives μ₀M = 0.09 T.", "The easy axis comes out as c. Spins at right angles to it, along a, cost 22.83 meV per magnetic atom more, so K = 26.70 MJ/m³, to within about 5.14 from the k-points and their smearing.", "Orbital moments within atomic spheres, in second variation, with the spins along c and then along a, and positive where parallel to the atom's spin: Pt 0.286 and 0.187; O 0.019 and 0.018 μB.", "The remaining notes are on the crystal's structure and ground state.", "The Pt ions lie on a symmetry axis and, by a rough count from the net moment, may have their d level partly filled. Uniform strains that split it led to no clearly lower state, but no run started from a Jahn–Teller distortion that alternates from ion to ion. So r²SCAN could have missed a gap that needs such a distortion, or an order of the orbitals or charges.", "The ground state's Fermi level lies about 0.3 eV below a gap of about 2.6 eV, with 1 hole between them for every 14 atoms.", "Spin–orbit coupling takes the ground state's density of states at the Fermi level from 0.36 to 0.19 per eV per atom.", "Spin–orbit coupling takes the ground state's largest spin moment from 0.35 to 0.21 μB."]}, "run_times": {"this_property": ["r²SCAN single point with force-theorem magnetic anisotropy, 2 runs (14 atoms, 7×7×7 k-mesh, spin-polarised): 37 s and 42 s (14×14×14 k-mesh for the non-self-consistent bands) on 16 vCPUs.", "pymatgen, Ewald sums of magnetic dipoles: 1 s on 4 vCPUs (AMD EPYC).", "Together these used 21 vCPU-minutes."]}}